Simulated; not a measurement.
{"series": "Cd at the grain boundaries of Ti (hcp)", "what_changes": "the boundary", "about": "These values are gathered from the members' own records, and the series may have further members that aren't given here. A pair of members is compared in the methods that have both. The methods disagree on it if two put it in opposite orders, each by more than any stated margin, and it's otherwise too close to tell if one is within that margin. Signs are counted likewise. A percentage is null where the mean size is within the margin. Agreement between methods doesn't show that they're right.", "quantities": [{"quantity": "segregation energy, in eV: the guest's lowest form at the boundary less its lowest in the bulk, so negative where it's bound", "methods_and_checks": ["r²SCAN relaxations, from a learned potential's search, with the other methods as single points on those structures, scaled to their own lattices. They're at 0 K, with one guest in a small periodic cell. In our tests on 14 cases in metals, twice the area moved the lowest segregation energy by 0.04 eV on average (6% of the mean size, and at most 0.20 eV), and the change in the work of separation by 0.05 eV on average (5% of the mean size, and at most 0.39 eV). Harder searches on other potentials found a form over 0.05 eV lower, in the bulk or at the boundary, in none of 40 random cases, and on the faces in 1 of 40. This sort missed its lab check, of segregation energies in metals. Differences between guests' enthalpies in one metal were off by 0.43 eV, or 139% of their measured size. The median of three of our higher-energy boundaries stood for a polycrystal. Ours is the lowest site's energy at 0 K, while a measurement is made hot, and averages over many sites."], "members": [{"member": "(10-11)[1-210] symmetric tilt boundary", "r²SCAN": -0.11, "PBEsol": -0.1, "RPBE": -0.1}, {"member": "(11-21)[1-100] symmetric tilt boundary", "r²SCAN": -0.04, "PBEsol": -0.13, "RPBE": -0.19}, {"member": "(10-12)[1-210] symmetric tilt boundary", "note": "In r²SCAN, at the boundary, the cell without the guest is magnetic, which may be an artefact.", "r²SCAN": -0.14, "PBEsol": -0.13, "RPBE": -0.13}], "agreement": {"margin": 0.05, "all methods": {"on_each_member's_sign": {"agree": 2, "disagree": 0, "too_close_to_tell": 1}, "on_each_pair's_order": {"agree": 0, "disagree": 2, "too_close_to_tell": 1}}, "PBEsol against r²SCAN": {"on_each_member's_sign": {"agree": 2, "disagree": 0, "too_close_to_tell": 1}, "on_each_pair's_order": {"agree": 0, "disagree": 0, "too_close_to_tell": 3}, "mean_difference": -0.0233, "mean_absolute_difference_as_percent_of_the_mean_size": 37.9, "mean_absolute_difference_in_changes_between_members_as_percent_of_their_mean_size": 100.0}, "RPBE against r²SCAN": {"on_each_member's_sign": {"agree": 2, "disagree": 0, "too_close_to_tell": 1}, "on_each_pair's_order": {"agree": 0, "disagree": 2, "too_close_to_tell": 1}, "mean_difference": -0.0433, "mean_absolute_difference_as_percent_of_the_mean_size": 58.6, "mean_absolute_difference_in_changes_between_members_as_percent_of_their_mean_size": 160.0}}}, {"quantity": "change in the ideal work of separation, in eV for each guest, when the boundary is parted into two free faces, with the guest in its lowest form on or just under either face", "methods_and_checks": ["r²SCAN relaxations, from a learned potential's search, with the other methods as single points on those structures, scaled to their own lattices. They're at 0 K, with one guest in a small periodic cell. In our tests on 14 cases in metals, twice the area moved the lowest segregation energy by 0.04 eV on average (6% of the mean size, and at most 0.20 eV), and the change in the work of separation by 0.05 eV on average (5% of the mean size, and at most 0.39 eV). Harder searches on other potentials found a form over 0.05 eV lower, in the bulk or at the boundary, in none of 40 random cases, and on the faces in 1 of 40. This sort passed its lab check, of the sign of a guest's effect on cohesion in metals. Most of those measurements are loose, and the size of the change is unchecked."], "members": [{"member": "(10-11)[1-210] symmetric tilt boundary", "note": "In r²SCAN, PBEsol and RPBE, on the faces, the cell without the guest is magnetic, which may be an artefact.", "r²SCAN": -0.82, "PBEsol": -0.88, "RPBE": -0.94}, {"member": "(11-21)[1-100] symmetric tilt boundary", "note": "In r²SCAN, PBEsol and RPBE, on the faces, the cell without the guest is magnetic, which may be an artefact.", "r²SCAN": -1.14, "PBEsol": -0.91, "RPBE": -1.0}, {"member": "(10-12)[1-210] symmetric tilt boundary", "note": "In r²SCAN, at the boundary, the cell without the guest is magnetic, which may be an artefact. In r²SCAN, PBEsol and RPBE, on the faces, the cell without the guest is magnetic, which may be an artefact.", "r²SCAN": -0.77, "PBEsol": -0.79, "RPBE": -0.9}], "agreement": {"margin": 0.05, "all methods": {"on_each_member's_sign": {"agree": 3, "disagree": 0}, "on_each_pair's_order": {"agree": 1, "disagree": 0, "too_close_to_tell": 2}}, "PBEsol against r²SCAN": {"on_each_member's_sign": {"agree": 3, "disagree": 0}, "on_each_pair's_order": {"agree": 1, "disagree": 0, "too_close_to_tell": 2}, "mean_difference": 0.05, "mean_absolute_difference_as_percent_of_the_mean_size": 11.4, "mean_absolute_difference_in_changes_between_members_as_percent_of_their_mean_size": 78.4}, "RPBE against r²SCAN": {"on_each_member's_sign": {"agree": 3, "disagree": 0}, "on_each_pair's_order": {"agree": 2, "disagree": 0, "too_close_to_tell": 1}, "mean_difference": -0.0367, "mean_absolute_difference_as_percent_of_the_mean_size": 14.3, "mean_absolute_difference_in_changes_between_members_as_percent_of_their_mean_size": 73.0}}}]}